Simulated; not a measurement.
{"series": "Clusters of 2 atoms on bare TiC(100)", "what_changes": "the metal", "about": "These values are gathered from the members' own records, and the series may have further members that aren't given here. A pair of members is compared in the methods that have both. The methods disagree on it if two put it in opposite orders, each by more than any stated margin, and it's otherwise too close to tell if one is within that margin. Signs are counted likewise. A percentage is null where the mean size is within the margin. Agreement between methods doesn't show that they're right.", "quantities": [{"quantity": "heaped less flat, for the whole cluster (positive if flat is lower), in eV", "methods_and_checks": ["Slab DFT in our DFT code, on the lowest flat and heaped clusters that a search with learned potentials and DFT found. Each semilocal method relaxed those, and any hybrid's or VASP's values are single points. A positive binding is a gain. One that breaks or much stretches a bond of the slab counts as reacted, and is used only where no other was found, or where most clusters react. A cluster is heaped if an atom sits on top of others, or stands over 1.2 Å above one and clearly further from the slab, so an upright one counts. Any other is called flat, and can be tilted, puckered or even three-dimensional. Either may be a saddle. This method missed our own marks against measurements. In r²SCAN+rVV10, dimers' binding on metals had a median error of 47% (0.09 eV; always guessing the measured median gives 34%), too strong in 6 of 14, with the right sign in 10 of 11 changes over 0.1 eV. Lone atoms' binding, nearly all on metals, had a median error of 26% (0.53 eV; always guessing the measured median gives 15%), too strong in 21 of 26, with the right sign in 48 of 62 changes over 0.1 eV. Whether the flat cluster of six is the lower gave the observed wetting in 50 of 59 pairs, and wrongly said 'wets' in 9 and 'does not wet' in 0, while guessing that metals alone are wetted gets 50. No nitride, silica or passivated face was among these. The search can miss a form's lowest cluster, and the slab, its mesh or a sheet's cell can be too small. A search of twice the effort from another seed, on 25 random pairs whose surface mostly stays intact, ended over 0.1 eV lower for 8 of 129 structures and as much higher for 1 (by at most 1.2 eV, or 11% of that one's binding against free atoms). It found 6 forms that the first hadn't, and missed 3. With a denser mesh (and a metal one layer thicker) or a wider sheet, the binding per atom of 12 clusters of four against free atoms moved by at most 0.09 eV (2%). Heaped less flat moved by at most 0.11 eV (10% of its mean size), but for one case whose new search missed the lowest heap, by 2.0 eV."], "members": [{"member": "Ag", "r²SCAN+rVV10": 0.69, "RPBE": 0.04, "PBEsol": 0.6}, {"member": "Au", "r²SCAN+rVV10": 0.12, "RPBE": -0.37, "PBEsol": 0.18}, {"member": "Cu", "r²SCAN+rVV10": 1.21, "RPBE": 0.57}, {"member": "Ir", "r²SCAN+rVV10": 2.71, "PBEsol": 3.02}, {"member": "Pt", "note": "Its own record lists doubts.", "r²SCAN+rVV10": 2.48, "RPBE": 1.79, "PBEsol": 2.49}, {"member": "Rh", "r²SCAN+rVV10": 3.16, "RPBE": 2.81, "PBEsol": 3.58}, {"member": "Ru", "r²SCAN+rVV10": 3.02, "PBEsol": 3.6}, {"member": "Zn", "r²SCAN+rVV10": 0.71, "RPBE": 0.18, "PBEsol": 0.77}], "agreement": {"margin": 0.05, "all methods": {"on_each_member's_sign": {"agree": 6, "disagree": 1, "too_close_to_tell": 1}, "on_each_pair's_order": {"agree": 24, "disagree": 0, "too_close_to_tell": 2}}, "PBEsol against r²SCAN+rVV10": {"on_each_member's_sign": {"agree": 7, "disagree": 0}, "on_each_pair's_order": {"agree": 19, "disagree": 0, "too_close_to_tell": 2}, "mean_difference": 0.193, "mean_absolute_difference_as_percent_of_the_mean_size": 11.9, "mean_absolute_difference_in_changes_between_members_as_percent_of_their_mean_size": 19.5}, "RPBE against r²SCAN+rVV10": {"on_each_member's_sign": {"agree": 4, "disagree": 1, "too_close_to_tell": 1}, "on_each_pair's_order": {"agree": 14, "disagree": 0, "too_close_to_tell": 1}, "mean_difference": -0.558, "mean_absolute_difference_as_percent_of_the_mean_size": 40.0, "mean_absolute_difference_in_changes_between_members_as_percent_of_their_mean_size": 10.9}}}, {"quantity": "binding per atom, against lone adatoms, in eV", "methods_and_checks": ["Slab DFT in our DFT code, on the lowest flat and heaped clusters that a search with learned potentials and DFT found. Each semilocal method relaxed those, and any hybrid's or VASP's values are single points. A positive binding is a gain. One that breaks or much stretches a bond of the slab counts as reacted, and is used only where no other was found, or where most clusters react. A cluster is heaped if an atom sits on top of others, or stands over 1.2 Å above one and clearly further from the slab, so an upright one counts. Any other is called flat, and can be tilted, puckered or even three-dimensional. Either may be a saddle. This method missed our own marks against measurements. In r²SCAN+rVV10, dimers' binding on metals had a median error of 47% (0.09 eV; always guessing the measured median gives 34%), too strong in 6 of 14, with the right sign in 10 of 11 changes over 0.1 eV. Lone atoms' binding, nearly all on metals, had a median error of 26% (0.53 eV; always guessing the measured median gives 15%), too strong in 21 of 26, with the right sign in 48 of 62 changes over 0.1 eV. Whether the flat cluster of six is the lower gave the observed wetting in 50 of 59 pairs, and wrongly said 'wets' in 9 and 'does not wet' in 0, while guessing that metals alone are wetted gets 50. No nitride, silica or passivated face was among these. The search can miss a form's lowest cluster, and the slab, its mesh or a sheet's cell can be too small. A search of twice the effort from another seed, on 25 random pairs whose surface mostly stays intact, ended over 0.1 eV lower for 8 of 129 structures and as much higher for 1 (by at most 1.2 eV, or 11% of that one's binding against free atoms). It found 6 forms that the first hadn't, and missed 3. With a denser mesh (and a metal one layer thicker) or a wider sheet, the binding per atom of 12 clusters of four against free atoms moved by at most 0.09 eV (2%). Heaped less flat moved by at most 0.11 eV (10% of its mean size), but for one case whose new search missed the lowest heap, by 2.0 eV."], "members": [{"member": "Ag", "r²SCAN+rVV10": 0.25, "RPBE": 0.18, "PBEsol": 0.24}, {"member": "Al", "r²SCAN+rVV10": 0.25, "RPBE": 0.18, "PBEsol": 0.23}, {"member": "Au", "r²SCAN+rVV10": 0.32, "RPBE": 0.45, "PBEsol": 0.35}, {"member": "Bi", "r²SCAN+rVV10": 0.54, "RPBE": 0.52, "PBEsol": 0.52}, {"member": "Co", "r²SCAN+rVV10": 0.44, "RPBE": 0.36}, {"member": "Cu", "r²SCAN+rVV10": 0.38, "RPBE": 0.3, "PBEsol": 0.36}, {"member": "Fe", "r²SCAN+rVV10": 0.34, "RPBE": 0.25}, {"member": "In", "r²SCAN+rVV10": 0.04, "RPBE": -0.01, "PBEsol": 0.08}, {"member": "Ir", "r²SCAN+rVV10": 0.53, "PBEsol": 0.52}, {"member": "Mg", "r²SCAN+rVV10": 0.26, "RPBE": 0.32, "PBEsol": 0.36}, {"member": "Mn", "r²SCAN+rVV10": 0.5, "RPBE": 0.47, "PBEsol": 0.47}, {"member": "Mo", "r²SCAN+rVV10": 0.38, "RPBE": 0.45, "PBEsol": 0.48}, {"member": "Nb", "note": "Its own record lists doubts.", "r²SCAN+rVV10": 0.38, "RPBE": 0.44, "PBEsol": 0.48}, {"member": "Ni", "r²SCAN+rVV10": 0.31, "RPBE": 0.32}, {"member": "Pd", "note": "Its own record lists doubts.", "r²SCAN+rVV10": 0.21, "RPBE": 0.16, "PBEsol": 0.23}, {"member": "Pt", "note": "Its own record lists doubts.", "r²SCAN+rVV10": 0.28, "RPBE": 0.22, "PBEsol": 0.33}, {"member": "Re", "r²SCAN+rVV10": 0.32, "RPBE": 0.39, "PBEsol": 0.34}, {"member": "Rh", "r²SCAN+rVV10": 0.39, "RPBE": 0.36, "PBEsol": 0.4}, {"member": "Ru", "r²SCAN+rVV10": 0.39, "PBEsol": 0.58}, {"member": "Sb", "r²SCAN+rVV10": 0.55, "RPBE": 0.5, "PBEsol": 0.51}, {"member": "Sn", "note": "Its own record lists doubts.", "r²SCAN+rVV10": 0.67, "RPBE": 0.59, "PBEsol": 0.63}, {"member": "Ta", "r²SCAN+rVV10": 0.29, "RPBE": 0.31, "PBEsol": 0.35}, {"member": "Ti", "r²SCAN+rVV10": 0.12, "RPBE": 0.26, "PBEsol": 0.27}, {"member": "W", "r²SCAN+rVV10": 0.13, "RPBE": 0.22, "PBEsol": 0.22}, {"member": "Zn", "r²SCAN+rVV10": 0.53, "RPBE": 0.07, "PBEsol": 0.5}], "agreement": {"margin": 0.04, "RPBE against r²SCAN+rVV10": {"on_each_member's_sign": {"agree": 22, "disagree": 0, "too_close_to_tell": 1}, "on_each_pair's_order": {"agree": 160, "disagree": 29, "too_close_to_tell": 64}, "mean_difference": -0.0248, "mean_absolute_difference_as_percent_of_the_mean_size": 23.7, "mean_absolute_difference_in_changes_between_members_as_percent_of_their_mean_size": 66.8}, "PBEsol against r²SCAN+rVV10": {"on_each_member's_sign": {"agree": 21, "disagree": 0, "too_close_to_tell": 1}, "on_each_pair's_order": {"agree": 164, "disagree": 5, "too_close_to_tell": 62}, "mean_difference": 0.0336, "mean_absolute_difference_as_percent_of_the_mean_size": 15.3, "mean_absolute_difference_in_changes_between_members_as_percent_of_their_mean_size": 39.9}}}, {"quantity": "energy per atom over the bulk metal, in eV", "methods_and_checks": ["Slab DFT in our DFT code, on the lowest flat and heaped clusters that a search with learned potentials and DFT found. Each semilocal method relaxed those, and any hybrid's or VASP's values are single points. A positive binding is a gain. One that breaks or much stretches a bond of the slab counts as reacted, and is used only where no other was found, or where most clusters react. A cluster is heaped if an atom sits on top of others, or stands over 1.2 Å above one and clearly further from the slab, so an upright one counts. Any other is called flat, and can be tilted, puckered or even three-dimensional. Either may be a saddle. This method missed our own marks against measurements. In r²SCAN+rVV10, dimers' binding on metals had a median error of 47% (0.09 eV; always guessing the measured median gives 34%), too strong in 6 of 14, with the right sign in 10 of 11 changes over 0.1 eV. Lone atoms' binding, nearly all on metals, had a median error of 26% (0.53 eV; always guessing the measured median gives 15%), too strong in 21 of 26, with the right sign in 48 of 62 changes over 0.1 eV. Whether the flat cluster of six is the lower gave the observed wetting in 50 of 59 pairs, and wrongly said 'wets' in 9 and 'does not wet' in 0, while guessing that metals alone are wetted gets 50. No nitride, silica or passivated face was among these. The search can miss a form's lowest cluster, and the slab, its mesh or a sheet's cell can be too small. A search of twice the effort from another seed, on 25 random pairs whose surface mostly stays intact, ended over 0.1 eV lower for 8 of 129 structures and as much higher for 1 (by at most 1.2 eV, or 11% of that one's binding against free atoms). It found 6 forms that the first hadn't, and missed 3. With a denser mesh (and a metal one layer thicker) or a wider sheet, the binding per atom of 12 clusters of four against free atoms moved by at most 0.09 eV (2%). Heaped less flat moved by at most 0.11 eV (10% of its mean size), but for one case whose new search missed the lowest heap, by 2.0 eV."], "members": [{"member": "Ag", "r²SCAN+rVV10": 1.1, "RPBE": 0.81, "PBEsol": 1.04}, {"member": "Al", "r²SCAN+rVV10": 0.61, "RPBE": 0.72, "PBEsol": 0.67}, {"member": "Au", "r²SCAN+rVV10": 1.06, "RPBE": 0.48, "PBEsol": 0.95}, {"member": "Co", "r²SCAN+rVV10": 1.49, "RPBE": 1.43}, {"member": "Cu", "r²SCAN+rVV10": 1.14, "RPBE": 0.94, "PBEsol": 1.09}, {"member": "Fe", "r²SCAN+rVV10": 1.5, "RPBE": 1.42}, {"member": "Ir", "r²SCAN+rVV10": 1.97, "PBEsol": 1.91}, {"member": "Mg", "r²SCAN+rVV10": 0.39, "RPBE": 0.55, "PBEsol": 0.38}, {"member": "Mo", "r²SCAN+rVV10": 2.31, "RPBE": 2.05, "PBEsol": 2.21}, {"member": "Nb", "note": "Its own record lists doubts.", "r²SCAN+rVV10": 1.84, "RPBE": 1.67, "PBEsol": 1.79}, {"member": "Ni", "r²SCAN+rVV10": 1.28, "RPBE": 0.99}, {"member": "Pd", "note": "Its own record lists doubts.", "r²SCAN+rVV10": 0.7, "RPBE": 0.39, "PBEsol": 0.63}, {"member": "Pt", "note": "Its own record lists doubts.", "r²SCAN+rVV10": 0.98, "RPBE": 0.68, "PBEsol": 0.95}, {"member": "Re", "r²SCAN+rVV10": 3.01, "RPBE": 2.67, "PBEsol": 2.93}, {"member": "Rh", "r²SCAN+rVV10": 1.24, "RPBE": 0.98, "PBEsol": 1.21}, {"member": "Ru", "r²SCAN+rVV10": 1.99, "PBEsol": 1.92}, {"member": "Ta", "r²SCAN+rVV10": 2.32, "RPBE": 2.15, "PBEsol": 2.23}, {"member": "Ti", "r²SCAN+rVV10": 0.97, "RPBE": 0.99, "PBEsol": 1.0}, {"member": "W", "r²SCAN+rVV10": 3.2, "RPBE": 2.85, "PBEsol": 3.02}, {"member": "Zn", "r²SCAN+rVV10": 0.73, "RPBE": 0.62, "PBEsol": 0.7}], "agreement": {"margin": 0.04, "RPBE against r²SCAN+rVV10": {"on_each_member's_sign": {"agree": 18, "disagree": 0}, "on_each_pair's_order": {"agree": 132, "disagree": 10, "too_close_to_tell": 11}, "mean_difference": -0.193, "mean_absolute_difference_as_percent_of_the_mean_size": 15.7, "mean_absolute_difference_in_changes_between_members_as_percent_of_their_mean_size": 22.8}, "PBEsol against r²SCAN+rVV10": {"on_each_member's_sign": {"agree": 17, "disagree": 0}, "on_each_pair's_order": {"agree": 125, "disagree": 1, "too_close_to_tell": 10}, "mean_difference": -0.0547, "mean_absolute_difference_as_percent_of_the_mean_size": 4.3, "mean_absolute_difference_in_changes_between_members_as_percent_of_their_mean_size": 6.3}}}]}